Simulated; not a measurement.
{"material": "Pna2₁ ZnSiN₂(100) on C2/c Nb₂O₅(001)", "family": "junctions of semiconductors and insulators", "design": {"substrate": "Nb2O5", "film": "ZnSiN2", "fit": 1}, "method": "One abrupt interface between two stoichiometric slabs in vacuum, at 0 K, with the film strained to the substrate. Indices are on the axes of each space group's standard setting. Each crystal was relaxed beforehand in r²SCAN+rVV10 in VASP. The learned potential PET-MAD ranked its faces and endings, and with D3 chose the arrangement, and but for magnetic metals and some other magnets set the film's thinning and inner displacements and each slab's far face, which DFT holds as they are. r²SCAN+rVV10 in our DFT code (PAW, 480 eV, dipole correction) relaxed up to 6 Å on each side of the interface, and the same atoms of each slab alone, for up to three pairs of endings. The values are those of the pair with the highest work of separation less the cost of its two cuts, which is the potential's less what the bare slabs gain in DFT. Band edges are those of the unstrained bulk crystals in HSE06, plus any spin–orbit shift from r²SCAN in VASP, lined up by the atoms' potentials in each slab's middle, and followed to the interface along any field there.", "check_against_measurements": {"summary": "The valence offsets were compared with published measurements on 103 pairs, whatever face was measured, and the conduction offsets on 40, many of them derived from measured gaps. They were 0.91 and 0.93 eV off (root mean square). Half of the valence offsets were within 0.38 eV, but 19 missed by over 1 eV, and the worst by 3.9 eV. Sorted afterwards, those with a face that is said to be made neutral by a partly filled plane, or with a warning of a field, did no better than predicting no change, and those with a gap of over 6 eV were about 1.2 eV off. The work and the dipole are unchecked. About a fifth of the library was added after this comparison: most of its magnets, ordered alloys and semimetals, every crystal of over 24 atoms, and those with Pr, Nd or a noble gas.", "properties": {"valence offset": {"bar": "missed, with a mean error in a change of 0.92 eV, against a bar of 0.35 and 1.76 for predicting no change", "least_change_taken_as_resolved": "0.95 eV"}, "conduction offset": {"bar": "missed, with a mean error in a change of 0.70 eV, against a bar of 0.35 and 1.42 for predicting no change", "least_change_taken_as_resolved": "0.95 eV"}}}, "known_limit": "Our DFT code often warns that a k-mesh, which is shifted off Γ, lacks the crystal's symmetry. For 107 bulk crystals with that warning, the HSE06 gaps were within 0.1 eV of VASP's. Its effect on the slabs is untested.", "warnings": ["Nothing tests how far the two crystals would react in time, or whether this interface could be grown. Other faces, endings or oxygen contents can give very different values."], "caution": "Some of these results are doubtful; see the notes after them.", "substrate": {"formula": "Nb2O5", "space_group": "C2/c", "lattice_lengths_A": [12.77, 4.868, 5.545], "face": "(001)", "cells_in_the_ending": 1, "outer_planes_before_relaxing": "O, O at 0.9 Å, Nb₂O at 1.5 Å, O at 2.2 Å", "on_the_relaxed_bare_face": "each element's outermost atom lies at a depth of 0.0 Å for O and 1.4 Å for Nb", "hse06_gap_eV": 4.11, "r2scan_rvv10_gap_without_spin_orbit_coupling_eV": 3.09, "spin_orbit_coupling_included": true, "bare_ionisation_energy_eV": 8.95, "bare_electron_affinity_eV": 4.84}, "film": {"formula": "ZnSiN2", "space_group": "Pna2_1", "lattice_lengths_A": [5.229, 6.244, 5.019], "face": "(100)", "cells_in_the_ending": 1, "outer_planes_before_relaxing": "ZnSiN₂, ZnSiN₂ at 1.0 Å, ZnSiN₂ at 2.8 Å", "on_the_relaxed_bare_face": "each element's outermost atom lies at a depth of 0.0 Å for N, 0.2 Å for Zn and 0.5 Å for Si", "note": "The lattice lengths are the unstrained crystal's, and the bare levels the strained film's.", "hse06_gap_eV": 4.88, "r2scan_rvv10_gap_without_spin_orbit_coupling_eV": 3.86, "spin_orbit_coupling_included": true, "bare_ionisation_energy_eV": 7.04, "bare_electron_affinity_eV": 2.16}, "fit": "2 cells of ZnSiN₂(100) on 2 of Nb₂O₅(001), with [001] along [010], in 62.2 Å² and 210 atoms; the film is strained by +2.2% and −3.0% in the plane and +0.0% along its normal", "values": {"valence_offset_eV": 1.59, "conduction_offset_eV": 2.37, "work_of_separation_J_per_m2": 1.73, "shortest_distance_across_A": 1.67, "interface_dipole_eV": -0.32, "alignment": "staggered (type II), with the lower conduction edge in Nb₂O₅ and the higher valence edge in ZnSiN₂"}, "standard_errors": {}, "definitions": {"valence_offset_eV": "The film's valence edge less the substrate's.", "conduction_offset_eV": "The film's conduction edge less the substrate's.", "work_of_separation_J_per_m2": "The energy to part the interface into two relaxed slabs, with the film still strained.", "shortest_distance_across_A": "The shortest distance between an atom of the substrate and one of the film.", "interface_dipole_eV": "How far joining raises the film's levels against the substrate's, from where a common vacuum level puts them."}, "search": ["the learned potential PET-MAD, with D3's dispersion, relaxed 32 placings, and has a work of separation of 1.78 J/m² for this one", "Nb₂O₅ ends, before relaxing and in one cell of its face, in O, O at 0.9 Å, Nb₂O at 1.5 Å, O at 2.2 Å", "ZnSiN₂ ends, before relaxing and in one cell of its face, in ZnSiN₂, ZnSiN₂ at 1.0 Å, ZnSiN₂ at 2.8 Å"], "other_endings": [], "bonding": "shortest distance across 1.67 Å (Si–O, the film's atom first); contacts within 1.17 times their covalent radii and 0.7 Å of both atoms' shortest: Si–O 3.2 per nm² at 1.67–1.69 Å, N–Nb 3.2 per nm² at 1.97–2.04 Å, Zn–O 3.2 per nm² at 2.05–2.13 Å", "structure": {"cell_A": [[4.868, 0.0, 0.0], [0.0, 12.77, 0.0], [0.0, 0.0, 50.4]], "symbols": "O O Nb O Nb O O O O Nb O Nb O O O O Nb O Nb O O O O Nb O Nb O O O O Nb O Nb O O O O Nb O Nb O O O O Nb O Nb O O O O Nb O Nb O O O O Nb O Nb O O O O Nb O Nb O O O O Nb O Nb O O O O Nb O Nb O O O O Nb O Nb O O O O Nb O Nb O O N Zn Si N N Si Zn N N Zn Si N N Si Zn N N Zn Si N N Si Zn N N Zn Si N N Si Zn N N Zn Si N N Si Zn N N Zn Si N N Si Zn N N Zn Si N N Si Zn N N Zn Si N N Si Zn N N Zn Si N N Si Zn N N Zn Si N N Si Zn N N Zn Si N N Si Zn N N Zn Si N N Si Zn N N Zn Si N N Si Zn N N Zn Si N N Si Zn N", "substrate_atoms": 98, "positions_from_the_learned_potential_A": [[4.67, 0.32, 6.66], [2.28, 1.42, 7.6], [3.74, 0.07, 8.05], [0.84, 4.54, 7.81], [1.22, 2.75, 8.4], [4.51, 1.91, 8.96], [2.74, 5.8, 9.36], [2.13, 3.0, 9.9], [2.75, 0.4, 10.31], [3.68, 5.74, 10.92], [4.37, 3.96, 10.89], [3.68, 2.14, 10.99], [0.35, 1.17, 11.62], [2.15, 5.05, 12.12], [2.71, 2.17, 12.48], [4.52, 6.04, 12.99], [1.18, 5.02, 13.64], [0.49, 3.24, 13.65], [1.18, 1.46, 13.65], [4.52, 0.44, 14.3], [2.71, 4.31, 14.81], [2.16, 1.45, 15.16], [0.35, 5.32, 15.67], [3.69, 4.3, 16.32], [4.38, 2.52, 16.32], [3.69, 0.74, 16.33], [2.79, 6.1, 16.98], [2.16, 3.59, 17.49], [2.71, 0.73, 17.84], [4.52, 4.6, 18.35], [1.18, 3.58, 19.0], [0.49, 1.8, 19.0], [1.18, 0.02, 19.0], [2.08, 5.38, 19.65], [2.71, 2.89, 20.27], [2.15, 0.19, 20.51], [0.44, 3.83, 21.12], [3.79, 2.79, 21.69], [4.42, 1.05, 21.64], [1.44, 5.66, 21.59], [2.97, 4.9, 22.41], [2.87, 2.36, 23.37], [0.45, 5.64, 23.16], [0.43, 2.83, 25.16], [2.23, 2.84, 25.08], [0.49, 12.47, 25.58], [3.79, 5.89, 24.25], [2.61, 4.62, 25.0], [0.09, 5.91, 25.71], [2.24, 6.71, 6.66], [4.71, 7.81, 7.6], [1.3, 6.46, 8.05], [3.27, 10.93, 7.81], [3.66, 9.13, 8.4], [2.08, 8.3, 8.96], [0.31, 12.18, 9.36], [4.56, 9.39, 9.9], [0.32, 6.79, 10.31], [1.25, 12.12, 10.92], [1.93, 10.35, 10.89], [1.25, 8.52, 10.99], [2.78, 7.55, 11.62], [4.59, 11.44, 12.12], [0.28, 8.55, 12.48], [2.08, 12.43, 12.99], [3.61, 11.41, 13.64], [2.92, 9.63, 13.65], [3.61, 7.84, 13.65], [2.08, 6.82, 14.3], [0.28, 10.7, 14.81], [4.59, 7.83, 15.16], [2.79, 11.71, 15.67], [1.26, 10.69, 16.32], [1.95, 8.91, 16.32], [1.26, 7.12, 16.33], [0.35, 12.49, 16.98], [4.59, 9.98, 17.49], [0.28, 7.11, 17.84], [2.08, 10.99, 18.35], [3.61, 9.97, 19.0], [2.92, 8.19, 19.0], [3.61, 6.4, 19.0], [4.52, 11.77, 19.65], [0.12, 9.3, 20.32], [4.6, 6.36, 20.51], [2.66, 10.42, 21.0], [0.9, 9.06, 21.96], [1.93, 7.46, 21.68], [3.49, 11.99, 21.58], [0.07, 11.06, 22.64], [4.53, 8.43, 23.13], [2.4, 12.45, 23.08], [2.12, 9.69, 23.44], [3.39, 9.24, 24.92], [2.77, 7.36, 24.61], [1.29, 11.42, 24.22], [0.27, 9.79, 25.28], [2.8, 11.05, 25.28], [0.28, 4.63, 43.74], [3.28, 4.49, 43.53], [3.29, 7.62, 43.19], [0.03, 7.52, 43.45], [2.43, 6.21, 42.95], [0.7, 6.01, 42.89], [0.71, 9.32, 42.93], [2.69, 9.1, 42.64], [0.3, 5.93, 41.14], [3.16, 6.08, 40.94], [3.18, 9.3, 40.93], [0.02, 9.45, 40.87], [2.44, 4.33, 40.3], [0.72, 4.5, 40.22], [0.7, 7.68, 40.18], [2.71, 7.87, 40.04], [0.28, 4.68, 38.54], [3.15, 4.49, 38.4], [3.17, 7.69, 38.36], [0.02, 7.52, 38.26], [2.45, 6.26, 37.7], [0.73, 6.09, 37.6], [0.71, 9.3, 37.55], [2.72, 9.11, 37.42], [0.29, 5.92, 35.92], [3.15, 6.1, 35.79], [3.17, 9.28, 35.74], [0.02, 9.45, 35.65], [2.45, 4.33, 35.08], [0.73, 4.5, 34.99], [0.71, 7.68, 34.94], [2.72, 7.86, 34.81], [0.28, 4.68, 33.31], [3.15, 4.49, 33.17], [3.17, 7.69, 33.13], [0.02, 7.52, 33.03], [2.45, 6.26, 32.47], [0.73, 6.09, 32.37], [0.71, 9.3, 32.33], [2.72, 9.11, 32.19], [0.28, 5.91, 30.7], [3.13, 6.12, 30.54], [3.18, 9.29, 30.5], [0.03, 9.46, 30.43], [2.45, 4.33, 29.87], [0.74, 4.5, 29.78], [0.73, 7.69, 29.73], [2.73, 7.88, 29.59], [0.24, 4.66, 28.1], [3.11, 4.49, 27.91], [3.17, 7.64, 27.89], [0.04, 7.54, 27.84], [2.41, 6.22, 27.37], [0.75, 6.1, 27.23], [0.81, 9.28, 27.15], [2.79, 9.01, 26.88], [0.28, 11.01, 43.74], [3.28, 10.88, 43.53], [3.29, 1.24, 43.19], [0.03, 1.13, 43.45], [2.43, 12.6, 42.95], [0.7, 12.39, 42.89], [0.71, 2.94, 42.93], [2.69, 2.72, 42.64], [0.3, 12.32, 41.14], [3.16, 12.46, 40.94], [3.18, 2.91, 40.93], [0.02, 3.06, 40.87], [2.44, 10.71, 40.3], [0.72, 10.89, 40.22], [0.7, 1.29, 40.18], [2.71, 1.48, 40.04], [0.28, 11.06, 38.54], [3.15, 10.87, 38.4], [3.17, 1.31, 38.36], [0.02, 1.14, 38.26], [2.45, 12.65, 37.7], [0.73, 12.47, 37.6], [0.71, 2.91, 37.55], [2.72, 2.72, 37.42], [0.29, 12.3, 35.92], [3.15, 12.49, 35.79], [3.17, 2.9, 35.74], [0.02, 3.07, 35.65], [2.45, 10.71, 35.08], [0.73, 10.89, 34.99], [0.71, 1.29, 34.94], [2.72, 1.48, 34.81], [0.28, 11.06, 33.31], [3.15, 10.87, 33.17], [3.17, 1.31, 33.13], [0.02, 1.14, 33.03], [2.45, 12.65, 32.47], [0.73, 12.47, 32.37], [0.71, 2.91, 32.33], [2.72, 2.72, 32.19], [0.28, 12.28, 30.7], [3.14, 12.47, 30.54], [3.17, 2.91, 30.53], [0.02, 3.08, 30.44], [2.46, 10.7, 29.84], [0.74, 10.88, 29.74], [0.72, 1.29, 29.77], [2.71, 1.5, 29.65], [0.26, 11.04, 28.06], [3.15, 10.84, 27.83], [3.14, 1.25, 27.97], [4.86, 1.13, 27.88], [2.42, 12.61, 27.46], [0.77, 12.5, 27.23], [0.55, 2.89, 27.25], [2.68, 2.63, 27.0]], "relaxed_positions_A": [[4.67, 0.32, 6.66], [2.28, 1.42, 7.6], [3.74, 0.07, 8.05], [0.84, 4.54, 7.81], [1.22, 2.75, 8.4], [4.51, 1.91, 8.96], [2.74, 5.8, 9.36], [2.13, 3.0, 9.9], [2.75, 0.4, 10.31], [3.68, 5.74, 10.92], [4.37, 3.96, 10.89], [3.68, 2.14, 10.99], [0.35, 1.17, 11.62], [2.15, 5.05, 12.12], [2.71, 2.17, 12.48], [4.52, 6.04, 12.99], [1.18, 5.02, 13.64], [0.49, 3.24, 13.65], [1.18, 1.46, 13.65], [4.52, 0.44, 14.3], [2.71, 4.31, 14.81], [2.16, 1.45, 15.16], [0.35, 5.32, 15.67], [3.69, 4.3, 16.32], [4.38, 2.52, 16.32], [3.69, 0.74, 16.33], [2.79, 6.1, 16.98], [2.16, 3.59, 17.49], [2.71, 0.73, 17.84], [4.52, 4.6, 18.35], [1.18, 3.58, 19.0], [0.49, 1.8, 19.0], [1.18, 0.02, 19.0], [2.08, 5.38, 19.65], [2.68, 2.88, 20.25], [2.15, 0.18, 20.49], [0.42, 3.84, 21.1], [3.78, 2.78, 21.67], [4.42, 1.04, 21.59], [1.44, 5.64, 21.61], [2.95, 4.85, 22.38], [2.96, 2.36, 23.38], [0.42, 5.66, 23.15], [0.48, 2.8, 25.16], [2.27, 2.78, 25.1], [0.5, 12.49, 25.58], [3.8, 5.85, 24.32], [2.59, 4.6, 24.98], [0.14, 5.88, 25.73], [2.24, 6.71, 6.66], [4.71, 7.81, 7.6], [1.3, 6.46, 8.05], [3.27, 10.93, 7.81], [3.66, 9.13, 8.4], [2.08, 8.3, 8.96], [0.31, 12.18, 9.36], [4.56, 9.39, 9.9], [0.32, 6.79, 10.31], [1.25, 12.12, 10.92], [1.93, 10.35, 10.89], [1.25, 8.52, 10.99], [2.78, 7.55, 11.62], [4.59, 11.44, 12.12], [0.28, 8.55, 12.48], [2.08, 12.43, 12.99], [3.61, 11.41, 13.64], [2.92, 9.63, 13.65], [3.61, 7.84, 13.65], [2.08, 6.82, 14.3], [0.28, 10.7, 14.81], [4.59, 7.83, 15.16], [2.79, 11.71, 15.67], [1.26, 10.69, 16.32], [1.95, 8.91, 16.32], [1.26, 7.12, 16.33], [0.35, 12.49, 16.98], [4.59, 9.98, 17.49], [0.28, 7.11, 17.84], [2.08, 10.99, 18.35], [3.61, 9.97, 19.0], [2.92, 8.19, 19.0], [3.61, 6.4, 19.0], [4.52, 11.77, 19.65], [0.13, 9.31, 20.3], [4.6, 6.37, 20.49], [2.67, 10.42, 20.99], [0.96, 9.07, 21.93], [1.94, 7.45, 21.67], [3.52, 11.99, 21.61], [0.11, 11.11, 22.62], [4.56, 8.5, 23.09], [2.43, 12.45, 23.08], [2.14, 9.69, 23.45], [3.41, 9.25, 24.92], [2.83, 7.37, 24.6], [1.3, 11.42, 24.25], [0.3, 9.82, 25.28], [2.82, 11.08, 25.27], [0.31, 4.63, 43.77], [3.3, 4.5, 43.55], [3.32, 7.63, 43.22], [0.06, 7.52, 43.47], [2.46, 6.22, 42.98], [0.73, 6.01, 42.92], [0.74, 9.33, 42.96], [2.72, 9.11, 42.66], [0.32, 5.94, 41.16], [3.19, 6.08, 40.96], [3.21, 9.3, 40.96], [0.04, 9.45, 40.89], [2.47, 4.33, 40.33], [0.74, 4.51, 40.25], [0.73, 7.68, 40.21], [2.74, 7.87, 40.06], [0.31, 4.68, 38.56], [3.17, 4.49, 38.43], [3.2, 7.7, 38.38], [0.05, 7.53, 38.29], [2.48, 6.27, 37.72], [0.76, 6.09, 37.63], [0.74, 9.3, 37.58], [2.75, 9.11, 37.45], [0.31, 5.92, 35.95], [3.18, 6.11, 35.82], [3.2, 9.29, 35.77], [0.04, 9.46, 35.67], [2.48, 4.33, 35.11], [0.76, 4.51, 35.01], [0.74, 7.68, 34.97], [2.75, 7.87, 34.83], [0.31, 4.68, 33.33], [3.17, 4.49, 33.2], [3.2, 7.7, 33.15], [0.05, 7.53, 33.06], [2.48, 6.27, 32.49], [0.76, 6.09, 32.4], [0.74, 9.3, 32.35], [2.75, 9.11, 32.22], [0.31, 5.92, 30.72], [3.17, 6.12, 30.57], [3.2, 9.29, 30.53], [0.05, 9.46, 30.44], [2.48, 4.33, 29.88], [0.76, 4.51, 29.81], [0.75, 7.69, 29.75], [2.76, 7.89, 29.59], [0.28, 4.67, 28.12], [3.14, 4.5, 27.95], [3.2, 7.65, 27.89], [0.07, 7.55, 27.84], [2.46, 6.23, 27.34], [0.79, 6.1, 27.25], [0.85, 9.29, 27.18], [2.82, 9.02, 26.86], [0.31, 11.02, 43.77], [3.3, 10.88, 43.55], [3.32, 1.24, 43.22], [0.06, 1.14, 43.47], [2.46, 12.6, 42.98], [0.73, 12.4, 42.92], [0.74, 2.94, 42.96], [2.72, 2.72, 42.66], [0.32, 12.32, 41.16], [3.19, 12.47, 40.96], [3.21, 2.92, 40.96], [0.04, 3.07, 40.89], [2.47, 10.72, 40.33], [0.74, 10.89, 40.25], [0.73, 1.3, 40.21], [2.74, 1.49, 40.06], [0.31, 11.07, 38.56], [3.17, 10.88, 38.43], [3.2, 1.31, 38.38], [0.05, 1.14, 38.29], [2.48, 12.65, 37.72], [0.76, 12.48, 37.63], [0.74, 2.92, 37.58], [2.75, 2.73, 37.45], [0.31, 12.31, 35.95], [3.18, 12.49, 35.82], [3.2, 2.9, 35.77], [0.04, 3.07, 35.67], [2.48, 10.72, 35.11], [0.76, 10.89, 35.01], [0.74, 1.3, 34.97], [2.75, 1.48, 34.83], [0.31, 11.07, 33.33], [3.17, 10.88, 33.2], [3.2, 1.31, 33.15], [0.05, 1.14, 33.06], [2.48, 12.65, 32.49], [0.76, 12.48, 32.4], [0.74, 2.92, 32.35], [2.75, 2.73, 32.22], [0.31, 12.29, 30.72], [3.17, 12.47, 30.58], [3.2, 2.91, 30.56], [0.05, 3.08, 30.46], [2.49, 10.7, 29.85], [0.77, 10.88, 29.77], [0.75, 1.29, 29.8], [2.75, 1.5, 29.67], [0.31, 11.05, 28.07], [3.19, 10.86, 27.87], [3.18, 1.26, 27.99], [4.89, 1.14, 27.9], [2.46, 12.63, 27.43], [0.81, 12.52, 27.25], [0.61, 2.9, 27.29], [2.71, 2.64, 27.02]], "largest_force_eV_per_A": 0.03}, "notes_on_the_results": {"warnings": ["The joined cell has rearranged, moving an atom of O in Nb₂O₅ by 1.7 Å, and another search could end elsewhere.", "The crystals have begun to react or mix, and the values include that. These atoms have lost at least half of their shortest bonds to their own crystal, and are bonded to the other: 1 O of Nb₂O₅ (from Nb to Zn) and 1 O of Nb₂O₅ (from Nb to Si)."]}, "run_times": ["structure search with the learned potential PET-MAD and D3 (210 atoms): 571 s on 16 vCPUs (Intel Xeon).", "r²SCAN+rVV10 potentials and edges of a bulk crystal in our DFT code, 2 runs (14 to 16 atoms): 5 to 8 s each on 16 vCPUs (AMD EPYC, Intel Xeon).", "HSE06 band edges of a bulk crystal in our DFT code, 2 runs (14 to 16 atoms): 12 to 19 s each on 16 vCPUs (Intel Xeon).", "r²SCAN+rVV10 relaxation of a slab in our DFT code, 3 runs (98 to 210 atoms): 83 to 851 s each on 16 vCPUs (AMD EPYC, Intel Xeon).", "r²SCAN+rVV10 single point of a slab in our DFT code, 3 runs (98 to 210 atoms): 62 to 275 s each on 16 vCPUs (AMD EPYC, Intel Xeon)."]}